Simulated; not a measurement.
{"subject": "Segregation of N to the Σ11 (113)[1-10] symmetric tilt boundary of Rh (fcc)", "series": ["Guests at the Σ11 (113)[1-10] symmetric tilt boundary of Rh (fcc), in which the guest changes", "N at the grain boundaries of Rh (fcc), in which the boundary changes", "N at the Σ11 (113)[1-10] symmetric tilt boundary of fcc metals, in which the host changes"], "method": "Plane-wave PAW r²SCAN, at a cutoff of 510 eV, with no spin–orbit coupling, zero-point energy or entropy. The periodic cell has 168 sites and one guest for every 0.84 nm² of the boundary, 8.9 Å from its images. Its size is fixed, and its second boundary, whose atoms are held, is 13.9 Å away. The learned potential PET-MAD proposed forms at the boundary from 46 starts. r²SCAN relaxed 7 of those forms, mostly the likeliest to be lowest. The perfect crystal, in a cell of 108 sites, was searched likewise. The starts had the guest both on sites and in holes, and an atom that it replaces goes to the perfect crystal. A guest beside a vacancy wasn't tried, and a large one may lie lower there. Relaxations ran to 0.015 eV/Å, looser than the program's default, on 5 k-points with a Gaussian smearing of 0.25 eV. Each energy is a single point on 24 k-points, at a smearing of 0.15 eV, with a search for lower electronic states, extrapolated to no smearing. In those the program solves a few k-points and interpolates to the rest, which isn't its default, and the search's trials take a coarser mesh. The other cells' meshes are about as dense. The other methods are such single points on r²SCAN's lowest structures, scaled to their own volume of Rh: PBEsol (480 eV, lengths × 0.9943) and RPBE (480 eV, lengths × 1.0142). Neighbours are an element's atoms up to 1.25 times as far as its nearest. A segregation energy is a form's energy less that of the guest's lowest form in the perfect crystal, so a negative one means that the boundary binds it. Whether the guest would dissolve or precipitate isn't tested.", "known_errors": "In our tests on 14 cases in metals, twice the area moved the lowest segregation energy by 0.04 eV on average (6% of the mean size, and at most 0.20 eV), and the change in the work of separation by 0.05 eV on average (5% of the mean size, and at most 0.39 eV). Harder searches on other potentials found a form over 0.05 eV lower, in the bulk or at the boundary, in none of 40 random cases, and on the faces in 1 of 40.", "lab_check": "This sort missed its lab check, of segregation energies in metals. Differences between guests' enthalpies in one metal were off by 0.43 eV, or 139% of their measured size. The median of three of our higher-energy boundaries stood for a polycrystal. Ours is the lowest site's energy at 0 K, while a measurement is made hot, and averages over many sites.", "clean_boundary": {"method": "r²SCAN", "crystal": "fcc", "sigma": 11, "disorientation_deg": 50.48, "energy_J_m2": 0.515, "excess_volume_A": 0.12, "work_of_separation_J_m2": 4.86, "roomiest_hole_radius_A": 2.05, "roomiest_hole_radius_in_the_bulk_A": 1.9, "repeat_in_coincidence_cells": 1, "found_by": "A search of 3,020 trials on interatomic potentials, ranked by the learned PET-MAD, varied the grains' slide, the boundary's number of atoms and its repeat, at the crystal's composition. r²SCAN relaxed the lowest candidates, and this is the lowest of those that ended soundly, or the simplest that ties with it."}, "in_the_perfect_crystal": [{"form": "interstitial", "r²SCAN": {"nearest_site_of_the_clean_cell_A": 1.9, "guest_to_neighbours_A": {"Rh": [2.0, 2.0, 2.0, 2.0, 2.0, 2.0]}, "guest_Voronoi_volume_A3": 8.0, "largest_move_of_the_host_A": 0.1, "guest_Bader_charge_e": -0.91}}, {"form": "interstitial", "r²SCAN": {"nearest_site_of_the_clean_cell_A": 1.64, "guest_to_neighbours_A": {"Rh": [1.86, 1.86, 1.86, 1.86]}, "guest_Voronoi_volume_A3": 9.7, "largest_move_of_the_host_A": 0.22, "guest_Bader_charge_e": -0.8, "above_the_lowest_eV": 0.11}}], "at_the_boundary": [{"form": "interstitial, on the plane", "such_places_per_nm2": 8.35, "r²SCAN": {"nearest_site_of_the_clean_cell_A": 1.67, "guest_to_neighbours_A": {"Rh": [1.91, 1.98, 1.98, 1.98, 1.98]}, "guest_Voronoi_volume_A3": 9.3, "largest_move_of_the_host_A": 0.24, "guest_Bader_charge_e": -0.87, "segregation_energy_eV": -0.52}}, {"form": "interstitial, 0.8 Å from the plane", "such_places_per_nm2": 16.7, "r²SCAN": {"nearest_site_of_the_clean_cell_A": 1.7, "guest_to_neighbours_A": {"Rh": [1.9, 1.99, 1.99, 1.99, 1.99]}, "guest_Voronoi_volume_A3": 8.9, "largest_move_of_the_host_A": 0.2, "guest_Bader_charge_e": -0.86, "segregation_energy_eV": -0.49}}, {"form": "interstitial, on the plane", "such_places_per_nm2": 8.35, "r²SCAN": {"nearest_site_of_the_clean_cell_A": 2.03, "guest_to_neighbours_A": {"Rh": [2.07, 2.07, 2.07, 2.07, 2.09, 2.09]}, "guest_Voronoi_volume_A3": 8.7, "largest_move_of_the_host_A": 0.11, "guest_Bader_charge_e": -0.89, "segregation_energy_eV": -0.3}}, {"form": "interstitial, 1.4 Å from the plane", "such_places_per_nm2": 16.7, "r²SCAN": {"nearest_site_of_the_clean_cell_A": 1.58, "guest_to_neighbours_A": {"Rh": [1.86, 1.87, 1.88, 1.88]}, "guest_Voronoi_volume_A3": 10.1, "largest_move_of_the_host_A": 0.28, "guest_Bader_charge_e": -0.8, "segregation_energy_eV": -0.28}}, {"form": "interstitial, 1.7 Å from the plane", "such_places_per_nm2": 16.7, "r²SCAN": {"nearest_site_of_the_clean_cell_A": 1.87, "guest_to_neighbours_A": {"Rh": [1.99, 2.0, 2.0, 2.0, 2.03, 2.04]}, "guest_Voronoi_volume_A3": 8.1, "largest_move_of_the_host_A": 0.12, "guest_Bader_charge_e": -0.91, "segregation_energy_eV": -0.14}}, {"form": "interstitial, 2.9 Å from the plane", "such_places_per_nm2": 16.7, "r²SCAN": {"nearest_site_of_the_clean_cell_A": 1.86, "guest_to_neighbours_A": {"Rh": [1.99, 1.99, 1.99, 1.99, 2.02, 2.02]}, "guest_Voronoi_volume_A3": 8.0, "largest_move_of_the_host_A": 0.13, "guest_Bader_charge_e": -0.91, "segregation_energy_eV": -0.01}}], "lowest_form": {"segregation_energy_eV": {"r²SCAN": -0.52, "PBEsol": -0.44, "RPBE": -0.42}, "agreement": "The methods agree on the sign. In r²SCAN, PBEsol and RPBE the boundary binds the guest. They span 0.10 eV, or 19% of the largest."}, "cohesion": {"method": "The cell is parted at the weakest cut that was found for the clean boundary (others may be as weak) by 13 Å of vacuum, with a dipole correction, and relaxed. The change in the work of separation is the guest's energy on the faces less that in its lowest form at the boundary (Rice and Wang's measure), so a positive one strengthens it and a negative one embrittles it. This is ideal brittle parting, with no plasticity, and it matters only as far as the guest gathers there. r²SCAN relaxed 4 of the potential's forms on the faces.", "lab_check": "This sort passed its lab check, of the sign of a guest's effect on cohesion in metals. Most of those measurements are loose, and the size of the change is unchecked.", "with_the_guest_in_its_lowest_form_on_or_just_under_either_face": {"form": "added, 0.7 Å beyond the outermost plane of a face", "r²SCAN": {"guest_to_neighbours_A": {"Rh": [1.86, 1.86, 1.92]}, "largest_move_of_the_host_A": 0.2, "guest_Bader_charge_e": -0.73, "change_in_work_function_eV": 0.11, "segregation_energy_eV": -2.27}, "change_in_work_of_separation_eV_per_guest": {"r²SCAN": -1.75, "PBEsol": -1.82, "RPBE": -1.78}, "at_this_coverage": {"r²SCAN": {"J_m2": -0.33, "percent_of_the_clean_work": -6.9}}, "agreement": "The methods agree on the sign. In r²SCAN, PBEsol and RPBE it lowers the work of separation of the boundary. They span 0.07 eV, or 4% of the largest."}, "with_the_guest_left_where_that_cut_finds_it": {"form": "added, 1.2 Å beyond the outermost plane of a face", "r²SCAN": {"guest_to_neighbours_A": {"Rh": [1.78, 1.78]}, "largest_move_of_the_host_A": 0.19, "guest_Bader_charge_e": -0.63, "change_in_work_function_eV": 0.3, "segregation_energy_eV": -1.96}, "change_in_work_of_separation_eV_per_guest": {"r²SCAN": -1.43, "PBEsol": -1.5, "RPBE": -1.56}, "at_this_coverage": {"r²SCAN": {"J_m2": -0.27, "percent_of_the_clean_work": -5.6}}, "agreement": "The methods agree on the sign. In r²SCAN, PBEsol and RPBE it lowers the work of this parting, which isn't the easiest. They span 0.13 eV, or 8% of the largest."}}, "structure": {"about": "The lowest form at the boundary, relaxed in r²SCAN, in Å, from the guest outwards. The boundary is normal to z.", "cell": [[9.406, 4.457, 0.0], [0.0, 8.913, 0.0], [0.0, 0.0, 27.75]], "atoms": "N 0.00 0.00 0.00; Rh 0.00 -1.91 0.00; Rh 1.42 0.41 1.31; Rh 1.42 0.41 -1.31; Rh -1.42 0.41 -1.31; Rh -1.42 0.41 1.31; Rh 1.35 2.84 0.00; Rh -1.36 2.84 0.00; Rh 2.72 -1.68 0.00; Rh -2.72 -1.68 0.00; Rh 0.00 2.40 2.36; Rh 0.00 2.40 -2.37; Rh -1.35 -2.07 2.36; Rh 1.35 -2.07 2.36; Rh -1.35 -2.07 -2.36; Rh 1.35 -2.07 -2.36; Rh 0.00 -0.05 3.55; Rh 0.00 -0.05 -3.55; Rh 4.04 0.38 1.27; Rh 4.04 0.38 -1.28; Rh -4.04 0.38 -1.28; Rh -4.04 0.38 1.27; Rh 0.00 -4.12 1.29; Rh 0.00 -4.12 -1.29; Rh -2.71 2.42 2.35; Rh -2.71 2.42 -2.35; Rh 2.71 2.42 2.35; Rh 2.71 2.42 -2.35; Rh 2.70 -0.04 3.53; Rh -2.70 -0.04 3.53; Rh 2.70 -0.04 -3.54; Rh -2.70 -0.04 -3.54; Rh 4.03 2.81 0.00; Rh -2.69 -4.07 1.27; Rh -2.69 -4.07 -1.27; Rh -4.02 -2.05 2.34; Rh 4.03 -2.05 2.34; Rh -4.02 -2.05 -2.34; Rh 4.03 -2.05 -2.34; Rh 1.35 1.99 4.66; Rh -1.35 1.99 4.66; Rh 1.35 1.99 -4.66; Rh -1.35 1.99 -4.66; Rh 0.00 -2.47 4.66; Rh 0.00 -2.47 -4.67; Rh 2.69 4.84 1.27; Rh 2.69 4.84 -1.27; Rh 1.35 4.42 3.52; Rh 1.35 4.41 -3.53; Rh -1.35 -4.50 3.52; Rh -1.35 -4.50 -3.53; Rh -2.69 -2.46 4.67; Rh 2.69 -2.46 4.67; Rh -2.69 -2.46 -4.67; Rh 2.69 -2.46 -4.67; Rh -1.35 -0.44 5.80; Rh 1.35 -0.44 5.80; Rh -1.35 -0.44 -5.81; Rh 1.35 -0.44 -5.81; Rh -4.03 1.99 4.66; Rh 4.03 2.00 4.66; Rh -4.03 2.00 -4.67; Rh 4.03 2.00 -4.67; Rh 4.03 4.42 3.52; Rh 4.03 4.42 -3.52; Rh -4.03 -4.49 3.52; Rh -4.03 -4.49 -3.52; Rh 0.00 4.02 5.80; Rh 0.00 4.02 -5.81; Rh -4.04 -0.44 5.82; Rh 4.04 -0.44 5.82; Rh -4.04 -0.44 -5.82; Rh 4.04 -0.44 -5.82; Rh 0.00 1.58 6.95; Rh 0.00 1.58 -6.95; Rh -4.03 -6.10 0.00; Rh 2.69 4.02 5.81; Rh 2.69 4.02 -5.81; Rh -2.69 1.58 6.95; Rh 2.69 1.58 6.95; Rh -2.69 1.58 -6.95; Rh 2.69 1.58 -6.95; Rh -1.34 -2.87 6.95; Rh 1.34 -2.87 6.95; Rh -1.34 -2.87 -6.95; Rh 1.34 -2.87 -6.95; Rh -2.69 -4.89 5.81; Rh -2.69 -4.89 -5.81; Rh 0.00 -0.85 8.09; Rh 0.00 -0.85 -8.09; Rh -4.03 -2.87 6.95; Rh -4.03 -2.87 -6.95; Rh 2.69 -0.85 8.09; Rh -2.69 -0.85 8.09; Rh 2.69 -0.85 -8.10; Rh -2.69 -0.85 -8.10; Rh 1.34 3.61 8.09; Rh -1.34 3.61 8.09; Rh 1.34 3.61 -8.09; Rh -1.34 3.61 -8.09; Rh -1.34 1.18 9.24; Rh 1.34 1.18 9.23; Rh -1.34 1.17 -9.24; Rh 1.34 1.17 -9.24; Rh 4.03 3.61 8.10; Rh 4.03 3.61 -8.10; Rh 0.00 -3.28 9.24; Rh 0.00 -3.28 -9.24; Rh 4.03 6.04 6.95; Rh 4.03 6.04 -6.95; Rh -4.03 1.17 9.24; Rh 4.03 1.17 9.24; Rh -4.03 1.17 -9.24; Rh 4.03 1.17 -9.24; Rh -2.69 -3.28 9.24; Rh -2.69 -3.28 -9.24; Rh -4.03 -5.31 8.10; Rh -4.03 -5.31 -8.10; Rh -1.34 -1.25 10.37; Rh 1.34 -1.25 10.37; Rh -1.34 -1.25 -10.37; Rh 1.34 -1.25 -10.37; Rh 0.00 3.21 10.37; Rh 0.00 3.21 -10.37; Rh 2.69 5.63 9.24; Rh 2.69 5.63 -9.24; Rh 2.69 3.21 10.37; Rh 2.69 3.21 -10.37; Rh -4.03 -1.25 10.37; Rh -4.03 -1.25 -10.38; Rh 4.03 -1.25 10.38; Rh 4.03 -1.25 -10.38; Rh 0.00 0.77 11.55; Rh 0.00 0.77 -11.55; Rh -2.69 0.77 11.55; Rh 2.69 0.77 11.55; Rh -2.69 0.77 -11.55; Rh 2.69 0.77 -11.56; Rh -2.69 -5.71 10.37; Rh -2.69 -5.71 -10.37; Rh 1.34 -3.69 11.55; Rh -1.34 -3.69 11.55; Rh 1.34 -3.69 -11.55; Rh -1.34 -3.69 -11.55; Rh 0.00 -1.67 12.61; Rh 0.00 -1.67 -12.61; Rh -4.03 -3.69 11.55; Rh -4.03 -3.69 -11.56; Rh -1.34 2.79 12.61; Rh 1.35 2.79 12.61; Rh -1.34 2.79 -12.61; Rh 1.35 2.79 -12.61; Rh -2.69 -1.67 12.61; Rh 2.69 -1.67 12.61; Rh -2.69 -1.67 -12.61; Rh 2.69 -1.67 -12.61; Rh 4.03 5.22 11.55; Rh 4.03 5.23 -11.55; Rh 4.03 2.79 12.61; Rh 4.03 2.79 -12.61; Rh -1.34 0.36 13.87; Rh 1.35 0.36 13.87; Rh -4.03 0.36 13.87; Rh 4.03 0.36 13.87; Rh 0.00 -4.10 13.87; Rh -4.03 -6.13 12.61; Rh -4.03 -6.13 -12.61; Rh -2.69 -4.10 13.87; Rh 2.69 4.81 13.87"}, "run_times": ["relaxations with the learned potential PET-MAD, which propose the guest's sites, 3 runs (108 to 168 atoms): 52 to 315 s each on 16 vCPUs (AMD EPYC, Intel Xeon).", "r²SCAN relaxation, 4 runs (108 to 109 atoms): 135 to 233 s each on 8 vCPUs (AMD EPYC).", "r²SCAN single point, with a search for lower electronic states, in the DFT code, 8 runs (108 to 169 atoms): 35 to 333 s each on one H200.", "PBEsol stresses of the perfect crystal, for its lattice, in the DFT code (1 atoms): 6 s on 16 vCPUs (AMD EPYC).", "PBEsol single point, with a search for lower electronic states, in the DFT code, 5 runs (108 to 169 atoms): 24 to 55 s each on one H100.", "RPBE stresses of the perfect crystal, for its lattice, in the DFT code (1 atoms): 5 s on 16 vCPUs (AMD EPYC).", "RPBE single point, with a search for lower electronic states, in the DFT code, 6 runs (108 to 169 atoms): 23 to 62 s each on one H200.", "r²SCAN relaxation, 8 runs (168 to 169 atoms): 12 to 29 s each on one H100.", "r²SCAN relaxation, 7 runs (168 to 169 atoms): 11 to 20 s each on one H200.", "r²SCAN single point, with a search for lower electronic states, in the DFT code, 5 runs (168 to 169 atoms): 88 to 311 s each on one H100.", "PBEsol single point, with a search for lower electronic states, in the DFT code, 2 runs (168 to 169 atoms): 49 to 51 s each on one H200.", "RPBE single point, with a search for lower electronic states, in the DFT code (169 atoms): 62 s on one H100."]}